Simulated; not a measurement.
{"series": "Ordered monolayers: R–COOH → RCOO* + H*; bare tetragonal SrTiO₃(001), SrO-ended; 3.30 molecules per nm²", "what_changes": "the tail", "about": "These values are gathered from the members' own records, and the series may have further members that aren't given here. A pair of members is compared in the methods that have both. The methods disagree on it if two put it in opposite orders, each by more than any stated margin, and it's otherwise too close to tell if one is within that margin. Signs are counted likewise. A percentage is null where the mean size is within the margin. Agreement between methods doesn't show that they're right.", "quantities": [{"quantity": "the energy of the equation, per molecule, in eV", "methods_and_checks": ["Plane-wave PAW DFT in VASP 6.6.1, at 0 K with no vibrations. rev-vdW-DF2 relaxed the structures, and r²SCAN+rVV10, optB88-vdW and BEEF-vdW are single points on those. This slab is thin: with four more planes, one layer's change of work function grew by 0.29 eV (12%), and the energy moved by at most 0.05 eV (4%). These calculations missed our marks against measured monolayers, as their changes of work function are off by 69 to 87%, mostly too negative, and their energies are unchecked. A second, harder search of 55 random layers found a packing over 0.1 eV lower for 3 of them, by up to 0.3 eV (16%). It moved their changes of work function, which depend strongly on the packing, by about 0.14 eV (12%) on average, and by up to 1.6 eV."], "members": [{"member": "R = butyl", "rev-vdW-DF2": -2.48, "r²SCAN+rVV10": -2.72, "optB88-vdW": -2.78, "BEEF-vdW": -2.26}, {"member": "R = phenyl", "rev-vdW-DF2": -2.47, "r²SCAN+rVV10": -2.73, "optB88-vdW": -2.76, "BEEF-vdW": -2.24}, {"member": "R = octyl", "rev-vdW-DF2": -2.8, "r²SCAN+rVV10": -3.03, "optB88-vdW": -3.24, "BEEF-vdW": -2.54}, {"member": "R = 1H,1H,2H,2H-perfluorodecyl", "rev-vdW-DF2": -2.75, "r²SCAN+rVV10": -3.23, "optB88-vdW": -3.46, "BEEF-vdW": -2.74}, {"member": "R = dodecyl", "rev-vdW-DF2": -3.15, "r²SCAN+rVV10": -3.38, "optB88-vdW": -3.73, "BEEF-vdW": -2.82}, {"member": "R = octadecyl", "rev-vdW-DF2": -3.69, "r²SCAN+rVV10": -3.91, "optB88-vdW": -4.48, "BEEF-vdW": -3.29}], "agreement": {"margin": 0.1, "all methods": {"on_each_member's_sign": {"agree": 6, "disagree": 0}, "on_each_pair's_order": {"agree": 12, "disagree": 0, "too_close_to_tell": 3}}, "r²SCAN+rVV10 against rev-vdW-DF2": {"on_each_member's_sign": {"agree": 6, "disagree": 0}, "on_each_pair's_order": {"agree": 13, "disagree": 0, "too_close_to_tell": 2}, "mean_difference": -0.277, "mean_absolute_difference_as_percent_of_the_mean_size": 9.6, "mean_absolute_difference_in_changes_between_members_as_percent_of_their_mean_size": 17.2}, "optB88-vdW against rev-vdW-DF2": {"on_each_member's_sign": {"agree": 6, "disagree": 0}, "on_each_pair's_order": {"agree": 13, "disagree": 0, "too_close_to_tell": 2}, "mean_difference": -0.518, "mean_absolute_difference_as_percent_of_the_mean_size": 17.9, "mean_absolute_difference_in_changes_between_members_as_percent_of_their_mean_size": 47.4}, "BEEF-vdW against rev-vdW-DF2": {"on_each_member's_sign": {"agree": 6, "disagree": 0}, "on_each_pair's_order": {"agree": 12, "disagree": 0, "too_close_to_tell": 3}, "mean_difference": 0.242, "mean_absolute_difference_as_percent_of_the_mean_size": 8.4, "mean_absolute_difference_in_changes_between_members_as_percent_of_their_mean_size": 28.3}}}, {"quantity": "the change of work function, in eV", "methods_and_checks": ["Plane-wave PAW DFT in VASP 6.6.1, at 0 K with no vibrations. rev-vdW-DF2 relaxed the structures, and r²SCAN+rVV10, optB88-vdW and BEEF-vdW are single points on those. This slab is thin: with four more planes, one layer's change of work function grew by 0.29 eV (12%), and the energy moved by at most 0.05 eV (4%). These calculations missed our marks against measured monolayers, as their changes of work function are off by 69 to 87%, mostly too negative, and their energies are unchecked. A second, harder search of 55 random layers found a packing over 0.1 eV lower for 3 of them, by up to 0.3 eV (16%). It moved their changes of work function, which depend strongly on the packing, by about 0.14 eV (12%) on average, and by up to 1.6 eV."], "members": [{"member": "R = butyl", "rev-vdW-DF2": 1.51, "r²SCAN+rVV10": 1.66, "optB88-vdW": 1.54, "BEEF-vdW": 1.61}, {"member": "R = phenyl", "rev-vdW-DF2": 1.32, "r²SCAN+rVV10": 1.47, "optB88-vdW": 1.34, "BEEF-vdW": 1.41}, {"member": "R = octyl", "rev-vdW-DF2": 1.48, "r²SCAN+rVV10": 1.63, "optB88-vdW": 1.51, "BEEF-vdW": 1.59}, {"member": "R = 1H,1H,2H,2H-perfluorodecyl", "rev-vdW-DF2": 3.25, "r²SCAN+rVV10": 3.43, "optB88-vdW": 3.29, "BEEF-vdW": 3.36}, {"member": "R = dodecyl", "rev-vdW-DF2": 1.5, "r²SCAN+rVV10": 1.64, "optB88-vdW": 1.52, "BEEF-vdW": 1.6}, {"member": "R = octadecyl", "rev-vdW-DF2": 1.49, "r²SCAN+rVV10": 1.64, "optB88-vdW": 1.52, "BEEF-vdW": 1.6}], "agreement": {"margin": 0.3, "all methods": {"on_each_member's_sign": {"agree": 6, "disagree": 0}, "on_each_pair's_order": {"agree": 5, "disagree": 0, "too_close_to_tell": 10}}, "r²SCAN+rVV10 against rev-vdW-DF2": {"on_each_member's_sign": {"agree": 6, "disagree": 0}, "on_each_pair's_order": {"agree": 5, "disagree": 0, "too_close_to_tell": 10}, "mean_difference": 0.153, "mean_absolute_difference_as_percent_of_the_mean_size": 8.7, "mean_absolute_difference_in_changes_between_members_as_percent_of_their_mean_size": 2.1}, "optB88-vdW against rev-vdW-DF2": {"on_each_member's_sign": {"agree": 6, "disagree": 0}, "on_each_pair's_order": {"agree": 5, "disagree": 0, "too_close_to_tell": 10}, "mean_difference": 0.0283, "mean_absolute_difference_as_percent_of_the_mean_size": 1.6, "mean_absolute_difference_in_changes_between_members_as_percent_of_their_mean_size": 1.3}, "BEEF-vdW against rev-vdW-DF2": {"on_each_member's_sign": {"agree": 6, "disagree": 0}, "on_each_pair's_order": {"agree": 5, "disagree": 0, "too_close_to_tell": 10}, "mean_difference": 0.103, "mean_absolute_difference_as_percent_of_the_mean_size": 5.9, "mean_absolute_difference_in_changes_between_members_as_percent_of_their_mean_size": 1.4}}}]}